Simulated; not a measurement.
{"series": "The ideal strength of B2 crystals in shear on (1 2 3) along [-1 -1 1]", "what_changes": "the crystal", "about": "These values are gathered from the members' own records, and the series may have further members that aren't given here. A pair of members is compared in the methods that have both. The methods disagree on it if two put it in opposite orders, each by more than any stated margin, and it's otherwise too close to tell if one is within that margin. Signs are counted likewise. A percentage is null where the mean size is within the margin. Agreement between methods doesn't show that they're right.", "quantities": [{"quantity": "the peak stress, in GPa", "methods_and_checks": ["The ideal strength is the first peak of the true stress against the engineering strain, along a path that keeps the cell's periodicity and the symmetry that the load leaves. It is an upper bound for a crystal with no defects, and real ones usually fail far below it. Each functional followed its own path in VASP 6.6.1 (a patched build). On the cases calculated so far, the main method missed its check against published measurements, most of them taken from abstracts or at second hand: a crystal's lowest limit in shear differed from the stress at an indenter's first pop-in by 38% (1.9 GPa) at the median of 22 crystals, and was the higher in 12, and the order was right in 83% of the pairs whose measurements differ by over 30%."], "members": [{"member": "B2 CoAl", "note": "That order isn't included.", "r2SCAN": 14.4, "PBEsol": 12.6, "RPBE": 11.3}, {"member": "B2 NiAl", "r2SCAN": 8.51, "PBEsol": 8.43, "RPBE": 7.42}, {"member": "B2 RuAl", "note": "In r²SCAN the path becomes unstable at about 19.9% strain and 16.6 GPa, which is 91% of its highest stress, by a soft phonon at q = (0, 0.5, 0.5). Beyond that the crystal would leave this path. It may fail there, or turn into a less symmetric form that carries more, which wasn't followed.", "r2SCAN": 18.2, "PBEsol": 16.4, "RPBE": 15.0}, {"member": "B2 RuSi", "note": "In r²SCAN the path becomes unstable at about 14.9% strain and 17.9 GPa, which is 94% of its highest stress, by a soft phonon at q = (0.5, 0.5, 0). Beyond that the crystal would leave this path. It may fail there, or turn into a less symmetric form that carries more, which wasn't followed.", "r2SCAN": 19.0, "PBEsol": 18.5, "RPBE": 16.5}], "agreement": {"margin": 0.2, "all methods": {"on_each_member's_sign": {"agree": 4, "disagree": 0}, "on_each_pair's_order": {"agree": 6, "disagree": 0}}, "PBEsol against r2SCAN": {"on_each_member's_sign": {"agree": 4, "disagree": 0}, "on_each_pair's_order": {"agree": 6, "disagree": 0}, "mean_difference": -1.05, "mean_absolute_difference_as_percent_of_the_mean_size": 7.0, "mean_absolute_difference_in_changes_between_members_as_percent_of_their_mean_size": 18.3}, "RPBE against r2SCAN": {"on_each_member's_sign": {"agree": 4, "disagree": 0}, "on_each_pair's_order": {"agree": 6, "disagree": 0}, "mean_difference": -2.47, "mean_absolute_difference_as_percent_of_the_mean_size": 16.5, "mean_absolute_difference_in_changes_between_members_as_percent_of_their_mean_size": 19.6}}}, {"quantity": "the strain at the peak, in per cent", "methods_and_checks": ["The ideal strength is the first peak of the true stress against the engineering strain, along a path that keeps the cell's periodicity and the symmetry that the load leaves. It is an upper bound for a crystal with no defects, and real ones usually fail far below it. Each functional followed its own path in VASP 6.6.1 (a patched build). On the cases calculated so far, the main method missed its check against published measurements, most of them taken from abstracts or at second hand: a crystal's lowest limit in shear differed from the stress at an indenter's first pop-in by 38% (1.9 GPa) at the median of 22 crystals, and was the higher in 12, and the order was right in 83% of the pairs whose measurements differ by over 30%."], "members": [{"member": "B2 CoAl", "note": "That order isn't included.", "r2SCAN": 28.0, "PBEsol": 35.0, "RPBE": 35.0}, {"member": "B2 NiAl", "r2SCAN": 36.8, "PBEsol": 38.5, "RPBE": 38.5}, {"member": "B2 RuAl", "note": "In r²SCAN the path becomes unstable at about 19.9% strain and 16.6 GPa, which is 91% of its highest stress, by a soft phonon at q = (0, 0.5, 0.5). Beyond that the crystal would leave this path. It may fail there, or turn into a less symmetric form that carries more, which wasn't followed.", "r2SCAN": 24.5, "PBEsol": 22.5, "RPBE": 22.9}, {"member": "B2 RuSi", "note": "In r²SCAN the path becomes unstable at about 14.9% strain and 17.9 GPa, which is 94% of its highest stress, by a soft phonon at q = (0.5, 0.5, 0). Beyond that the crystal would leave this path. It may fail there, or turn into a less symmetric form that carries more, which wasn't followed.", "r2SCAN": 21.0, "PBEsol": 19.2, "RPBE": 21.0}], "agreement": {"margin": 2.0, "all methods": {"on_each_member's_sign": {"agree": 4, "disagree": 0}, "on_each_pair's_order": {"agree": 5, "disagree": 0, "too_close_to_tell": 1}}, "PBEsol against r2SCAN": {"on_each_member's_sign": {"agree": 4, "disagree": 0}, "on_each_pair's_order": {"agree": 6, "disagree": 0}, "mean_difference": 1.23, "mean_absolute_difference_as_percent_of_the_mean_size": 11.3, "mean_absolute_difference_in_changes_between_members_as_percent_of_their_mean_size": 59.9}, "RPBE against r2SCAN": {"on_each_member's_sign": {"agree": 4, "disagree": 0}, "on_each_pair's_order": {"agree": 5, "disagree": 0, "too_close_to_tell": 1}, "mean_difference": 1.78, "mean_absolute_difference_as_percent_of_the_mean_size": 9.3, "mean_absolute_difference_in_changes_between_members_as_percent_of_their_mean_size": 54.0}}}]}